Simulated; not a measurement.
{"series": "Ordered monolayers: R = undecyl; α-cristobalite SiO₂(101) with 4.9 single silanols per nm²; 2.45 molecules per nm²", "what_changes": "the head", "about": "These values are gathered from the members' own records, and the series may have further members that aren't given here. A pair of members is compared in the methods that have both. The methods disagree on it if two put it in opposite orders, each by more than any stated margin, and it's otherwise too close to tell if one is within that margin. Signs are counted likewise. A percentage is null where the mean size is within the margin. Agreement between methods doesn't show that they're right.", "quantities": [{"quantity": "the energy of the equation, per molecule, in eV", "methods_and_checks": ["Plane-wave PAW DFT in VASP 6.6.1, at 0 K with no vibrations. rev-vdW-DF2 relaxed the structures, and r²SCAN+rVV10, optB88-vdW and BEEF-vdW are single points on those. These calculations missed our marks against measured monolayers, as their changes of work function are off by 69 to 87%, mostly too negative, and their energies are unchecked. A second, harder search of 55 random layers found a packing over 0.1 eV lower for 3 of them, by up to 0.3 eV (16%). It moved their changes of work function, which depend strongly on the packing, by about 0.14 eV (12%) on average, and by up to 1.6 eV."], "members": [{"member": "O–H* + R–Si(OH)₃ → O–Si(OH)₂R* + H₂O", "rev-vdW-DF2": -1.48, "r²SCAN+rVV10": -1.51, "optB88-vdW": -1.97, "BEEF-vdW": -1.23}, {"member": "O–H* + R–SiMe₂(NMe₂) → O–SiMe₂R* + HNMe₂", "rev-vdW-DF2": -1.52, "r²SCAN+rVV10": -1.56, "optB88-vdW": -2.01, "BEEF-vdW": -1.55}], "agreement": {"margin": 0.1, "all methods": {"on_each_member's_sign": {"agree": 2, "disagree": 0}, "on_each_pair's_order": {"agree": 0, "disagree": 0, "too_close_to_tell": 1}}, "r²SCAN+rVV10 against rev-vdW-DF2": {"on_each_member's_sign": {"agree": 2, "disagree": 0}, "on_each_pair's_order": {"agree": 0, "disagree": 0, "too_close_to_tell": 1}, "mean_difference": -0.035, "mean_absolute_difference_as_percent_of_the_mean_size": 2.3, "mean_absolute_difference_in_changes_between_members_as_percent_of_their_mean_size": null}, "optB88-vdW against rev-vdW-DF2": {"on_each_member's_sign": {"agree": 2, "disagree": 0}, "on_each_pair's_order": {"agree": 0, "disagree": 0, "too_close_to_tell": 1}, "mean_difference": -0.49, "mean_absolute_difference_as_percent_of_the_mean_size": 32.7, "mean_absolute_difference_in_changes_between_members_as_percent_of_their_mean_size": null}, "BEEF-vdW against rev-vdW-DF2": {"on_each_member's_sign": {"agree": 2, "disagree": 0}, "on_each_pair's_order": {"agree": 0, "disagree": 0, "too_close_to_tell": 1}, "mean_difference": 0.11, "mean_absolute_difference_as_percent_of_the_mean_size": 9.3, "mean_absolute_difference_in_changes_between_members_as_percent_of_their_mean_size": null}}}, {"quantity": "the change of work function, in eV", "methods_and_checks": ["Plane-wave PAW DFT in VASP 6.6.1, at 0 K with no vibrations. rev-vdW-DF2 relaxed the structures, and r²SCAN+rVV10, optB88-vdW and BEEF-vdW are single points on those. These calculations missed our marks against measured monolayers, as their changes of work function are off by 69 to 87%, mostly too negative, and their energies are unchecked. A second, harder search of 55 random layers found a packing over 0.1 eV lower for 3 of them, by up to 0.3 eV (16%). It moved their changes of work function, which depend strongly on the packing, by about 0.14 eV (12%) on average, and by up to 1.6 eV."], "members": [{"member": "O–H* + R–Si(OH)₃ → O–Si(OH)₂R* + H₂O", "rev-vdW-DF2": -0.01, "r²SCAN+rVV10": 0.0, "optB88-vdW": -0.02, "BEEF-vdW": -0.03}, {"member": "O–H* + R–SiMe₂(NMe₂) → O–SiMe₂R* + HNMe₂", "rev-vdW-DF2": -0.74, "r²SCAN+rVV10": -0.73, "optB88-vdW": -0.74, "BEEF-vdW": -0.73}], "agreement": {"margin": 0.3, "all methods": {"on_each_member's_sign": {"agree": 1, "disagree": 0, "too_close_to_tell": 1}, "on_each_pair's_order": {"agree": 1, "disagree": 0}}, "r²SCAN+rVV10 against rev-vdW-DF2": {"on_each_member's_sign": {"agree": 1, "disagree": 0, "too_close_to_tell": 1}, "on_each_pair's_order": {"agree": 1, "disagree": 0}, "mean_difference": 0.01, "mean_absolute_difference_as_percent_of_the_mean_size": 2.7, "mean_absolute_difference_in_changes_between_members_as_percent_of_their_mean_size": 0.0}, "optB88-vdW against rev-vdW-DF2": {"on_each_member's_sign": {"agree": 1, "disagree": 0, "too_close_to_tell": 1}, "on_each_pair's_order": {"agree": 1, "disagree": 0}, "mean_difference": -0.005, "mean_absolute_difference_as_percent_of_the_mean_size": 1.3, "mean_absolute_difference_in_changes_between_members_as_percent_of_their_mean_size": 1.4}, "BEEF-vdW against rev-vdW-DF2": {"on_each_member's_sign": {"agree": 1, "disagree": 0, "too_close_to_tell": 1}, "on_each_pair's_order": {"agree": 1, "disagree": 0}, "mean_difference": -0.005, "mean_absolute_difference_as_percent_of_the_mean_size": 4.0, "mean_absolute_difference_in_changes_between_members_as_percent_of_their_mean_size": 4.1}}}]}